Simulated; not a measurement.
{"film": "amorphous InGaZnO₄ (cooled at 270 K/ps)", "defect": "one F in place of an O", "series": "F atoms in place of O in amorphous InGaZnO₄ (cooled at 270 K/ps), from site to site", "method": "Plane-wave PAW DFT in our DFT code, at the one k-point (¼, ¼, ¼) and at the film's own fixed lattice. r²SCAN found the structures, with the middle of a smooth cutoff at 330 eV in the searches and then at 540 eV. HSE06, DD-PBE0 and HISS are single points at those structures, at 510 eV. DD-PBE0 has 1/ε∞ = 0.279 of exact exchange, by the film's calculated ε∞, and HISS is a double range-separated hybrid. An even number of electrons was relaxed without spin, and then tested for a lower magnetic state in r²SCAN, but not in the hybrids. \"HSE06, relaxed\" is no single point, but has each structure converged again in HSE06. At each charge DFT relaxed starting structures about the site. Where a first round of those gave a form of the wanted sort, with an even number of electrons, a learned potential proposed more. The lowest form of that sort was taken, which needn't be the lowest in the cell. Where hops were searched, it then settled, step by step, into any lower minimum that it reaches with its charge kept, either over less than 0.2 eV or, if that minimum is no hop away, by a way no higher than its lowest hop. The film wasn't annealed about it. At +1 it's the ion F⁻ at the chosen O's site, or within 2.5 Å of it. At −1, r²SCAN searched for a form that traps two further electrons on metals, of which one lies within 4.2 Å of that site or of the ion. Where there is none, or the level (+1/−1) lies over the conduction edge, it's a shallow donor as far as this search shows, and any such trap is at most metastable. Its starts had the ion at or beside its site, so that form and level are for an ion that has had no time to diffuse away. Parting into a neutral vacancy and a distant ion is often lower, and is estimated apart, where both were calculated. That adds the vacancy's formation energy to that of the added ion that is its cell's lowest in r²SCAN, with no interaction or barrier. Charge 0 wasn't searched, since all three traps of one electron that we tested gave it to the band in a larger cell. A hop moves the defect by over 1.5 Å, or changes which anions are bonded to each other. It keeps its charge all the way, and in r²SCAN has a barrier back of at least 0.15 eV. Ways on which the charge leaves for a band weren't aimed at, and don't count. A move of under 2.5 Å counts only if the ion both loses a metal and gains one. Changing places with an O was hardly searched. A hop may only cross the void that it's in, and leaving that can take several times as much, so the lowest doesn't show how mobile it is. Its hops were aimed at places between the film's atoms. Most leave its own site vacant, though an O may move in. Those by way of a second vacancy, which may be far lower, weren't searched. A hop's barrier is r²SCAN's highest saddle over the start, with no zero-point energy or correction for images. Where it has several, those within 0.1 eV of that one were tested too, and some lower ones, as where its prefactor is large. Its rate adds the waiting time over any of them that lengthens the wait by a quarter or more in some method. An untested one may still be the slowest. A rate is along that one way, and counts no time in any minimum but the start. A hop's end may fall further. A single hop may be undone, so these aren't the activation energies of diffusion. Climbing-image nudged elastic bands (NEBs) ran towards the likeliest neighbouring minima. A saddle was sought at each hump, and any that converged was relaxed down both sides, until saddles, or NEBs with no hump, joined the two ends, or a few rounds had run. The lowest hops found are given, with each sort of end in turn. Rates are from harmonic transition-state theory with quantum modes and no thermal expansion, times Skodje and Truhlar's tunnelling factor for a parabolic barrier. A prefactor is one saddle's rate divided by exp(−barrier/kT), so it includes the zero-point energy, which the barrier leaves out. Every method's rate has r²SCAN's prefactor, in which any other mode within 15 cm⁻¹ of zero counts as 15. The modes are the whole cell's, at the lower cutoff. Structures and charges are r²SCAN's. A way that was still unjoined after a few rounds of NEBs was dropped, unless those put it under every joined hop, in which case more were run. In, Ga and Zn count as bonded to O, F or N within 2.65, 2.35 and 2.5 Å, and to Cl within 0.35 more. Two anions are bonded within 2.1 Å, or 2.3 with Cl. A metal's count of O leaves out an added O₂. Its bond to O is broken or made if it passes that length by 0.15 Å on both sides.", "film's_making": "The film is modelled by 8 cubic, periodic and stoichiometric cells of 168 atoms, with no surface and no hydrogen of their own. A learned potential cooled each from a melt, at 270 K/ps from 1,900 to 700 K, at no pressure. r²SCAN relaxed the cells to zero pressure, though a cube keeps a shear stress of about 1 GPa, and aged them: it put a vacancy (neutral, and +2) or a proton at each O, or a hydride beside each metal atom, relaxed, undid that and relaxed again, and kept any form that was over 0.04 eV lower with no O–O or metal–metal bond. A wider search can still find lower ones. A sputtered or ALD film isn't made so, and its structure may differ.", "known_errors": "At 14 sites of seven such defects in two compositions, r²SCAN's search was repeated with about twice the starts and paths. Two, of F and Cl in an O's place, found lower starts and hadn't ended. Of the others' 14 lowest barriers, eight stayed within 0.05 eV, and six fell, by 3 to 23%, so a lower hop is often missed. Converged again in cells four times as large, in r²SCAN at the lower cutoff, 13 barriers moved by 0.06 eV (root mean square; 4% of their mean), and one of them by about 20%. Another, which moves 26 atoms, didn't converge there. At the same structures, 94 r²SCAN barriers, none of them O₂'s, differed in VASP by 0.05 eV (root mean square; 4% of their mean), and the oxide ion's by 9%. Against the RPA at the same structures, 131 barriers of F, Cl, N₂ and the oxide ion differed by 8% in r²SCAN, 4% in HSE06, 5% in DD-PBE0 and 14% in HISS (root mean squares, over their mean of 1.3 eV). These defects' prefactors weren't tested, and nor was the harmonic approximation.", "lab_check": "We know of no measured barrier or rate that is surely this defect's, so these values are unchecked.", "cell": {"atoms": "In24 Ga24 Zn24 O96", "side_Å": 13.05, "film's_density_g/cm³": 5.75}, "site": "cell 2, site 146 (InGaZn2), an O that was chosen at random, apart from its cell's others", "charges": [{"charge": "+1", "start": {"it_is": "a fluoride ion", "its_anions": [{"atom": "F", "its_metals_(and_how_many_O_each_has)": "Ga at 1.88 Å (3 O), Zn at 2.20 Å (3 O), Zn at 2.45 Å (3 O)", "Bader_charge_e": -0.79}]}, "search": "18 relaxations at neighbouring places, 7 NEBs and 6 saddles, some of which may be the same", "hops": [{"hop": "F moves to another place", "its_move_Å": 2.59, "its_metals": {"kept": "none", "lost": "GaZn2", "gained": "InGa"}, "from_its_site_at_the_start_and_the_end_Å": [0.1, 2.7], "an_O_ends_within_1_Å_of_where_it_was": false, "saddles_on_the_way": 1, "film's_change": {"furthest_move": "F by 2.59 Å", "move_over_0.5_Å": "1 F, 2 Ga, 4 O and 2 Zn", "bonds_broken": "1 In–O, 1 Ga–O and 1 Zn–O", "bonds_made": "1 In–O, 4 Ga–O and 2 Zn–O"}, "saddle": {"its_unstable_mode_moves_most": "F", "its_anions": [{"atom": "F", "its_metals_(and_how_many_O_each_has)": "In at 2.14 Å (4 O), Ga at 2.32 Å (4 O), Zn at 2.43 Å (3 O)", "Bader_charge_e": -0.8}], "atoms_within_3.5_Å_of_the_moving_F_xyz": "F 0.00 0.00 0.00; In 0.35 -0.74 1.98; Ga -1.19 -1.70 -1.03; Zn -0.35 1.26 -2.04; O -1.43 -0.28 -2.15; O 0.21 -2.67 -0.41; O -0.11 1.22 2.49; O -1.50 -1.74 2.16; O -1.85 2.57 0.27; O 1.89 -2.12 1.69; Ga -1.14 2.55 1.99", "imaginary_wavenumber_cm⁻¹": 97}, "end": {"it_is": "a fluoride ion", "its_anions": [{"atom": "F", "its_metals_(and_how_many_O_each_has)": "Ga at 1.88 Å (3 O), In at 2.17 Å (4 O)", "Bader_charge_e": -0.78}]}, "end_over_the_start_eV": {"r²SCAN": 1.37, "HSE06": 1.53, "DD-PBE0": 1.56, "HISS": 1.82}, "barrier_eV": {"r²SCAN": 1.54, "HSE06": 1.64, "DD-PBE0": 1.67, "HISS": 1.87}, "barrier's_range_across_methods": {"eV": 0.33, "percent_of_their_mean": 20}, "zero-point_change_eV": -0.05, "rates": {"100 °C": {"prefactor_THz": 23.0, "log10_of_the_rate_per_second": {"r²SCAN": -7.5, "HSE06": -8.8, "DD-PBE0": -9.3, "HISS": -12.0}, "range_in_decades": 4.5}, "250 °C": {"prefactor_THz": 19.0, "log10_of_the_rate_per_second": {"r²SCAN": -1.6, "HSE06": -2.5, "DD-PBE0": -2.9, "HISS": -4.8}, "range_in_decades": 3.2}, "400 °C": {"prefactor_THz": 17.0, "log10_of_the_rate_per_second": {"r²SCAN": 1.7, "HSE06": 1.0, "DD-PBE0": 0.7, "HISS": -0.8}, "range_in_decades": 2.5}}}], "barriers_of_the_other_hops_that_were_found,_in_r²SCAN_at_the_lower_cutoff_eV": [2.0, 2.35, 2.8], "notes": ["At the start, relaxing in HSE06 led to another structure, with a move of 0.6 Å, so that has no value."]}], "note_on_the_runs": "A run of rough relaxations has up to four, with the time of all and the steps of the longest.", "run_times": ["rough r²SCAN relaxations of a search, in our DFT code, 5 runs (168 atoms): 370 to 1,549 s each on 4 vCPUs (AMD EPYC, Intel Xeon).", "rough r²SCAN bands, with their saddles and descents, in our DFT code, 7 runs (168 atoms): 277 to 3,358 s each on 4 vCPUs (AMD EPYC, Intel Xeon).", "r²SCAN saddle search and single point, in our DFT code (168 atoms): 442 s on 8 vCPUs (Intel Xeon).", "single points in HSE06, DD-PBE0, HISS, with the search for lower states, in our DFT code, 2 runs (168 atoms): 46 to 49 s each on one H100.", "HSE06 saddle search and single point, in our DFT code (168 atoms): 40 s on one H100.", "r²SCAN relaxation and single point, in our DFT code (168 atoms): 179 s on 8 vCPUs (AMD EPYC).", "HSE06 relaxation and single point, in our DFT code (168 atoms): 25 s on one H100.", "the whole cell's rough r²SCAN force constants, by finite differences, in our DFT code, 2 runs (168 atoms): 225 to 253 s each on one H100."]}